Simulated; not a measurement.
{"formula": "Rb2Hf(PO4)2", "space_group": "P-3", "property": "Bader charges", "method": {"name": "r²SCAN, with Bader's analysis of the density", "program": "our DFT code", "known_error": "In our tests on over 100 crystals, our DFT code's and VASP's mean charges of an element differed by 0.01 e in the median, and by about 0.3 e at most, in perchlorates, where our DFT code's match a calculation with all the electrons."}, "notes": ["Sites are numbered by element in the order of the structure's list, and are given only where an element's atoms differ by 0.05 e or more.", "A Bader charge is not an oxidation state: in a salt it's usually smaller, and in an alloy it also counts how the atoms share the space.", "Our own script averages the atoms' charges, and gives any maximum of the density on a bond between two like atoms of a non-metal or metalloid to those atoms.", "The values leave out spin–orbit coupling.", "The remaining notes are on the crystal's structure and ground state.", "The gap in r²SCAN is typically 20 to 30% too narrow, by our tests."], "structure": {"cell": {"a": 5.274, "c": 9.238}, "sites": [["Rb", "2d", "1/3", "2/3", 0.3464], ["Hf", "1a", 0, 0, 0], ["P", "2d", "1/3", "2/3", 0.8128], ["O", "2d", "1/3", "2/3", 0.6491], ["O", "6g", 0.1098, 0.3594, 0.8705]], "relaxed_in": "r²SCAN", "starting_structure": "a guess, made by putting other elements into another crystal's structure, and relaxing or resizing it with learned potentials"}, "values": {"mean_charges_e": {"Rb": 0.89, "Hf": 2.85, "P": 3.89, "O": -1.55}, "charges_of_unlike_sites_e": {"O1": -1.59, "O2": -1.54}, "mean_basin_volumes_Å3": {"Rb": 26.6, "Hf": 9.9, "P": 2.7, "O": 17.0}}, "ground_state": {"method": "r²SCAN", "program": "our DFT code", "energy_above_hull_meV_per_atom": 0, "magnetic_order": "none"}, "notes_on_the_results": {"notes": ["The basins leave out 8% of the cell, where the density is under 0.001 electrons per bohr³."]}, "run_times": {"this_property": ["Our DFT code, r²SCAN single point with Bader charges (13 atoms, 196 k-points): 23 s on 4 vCPUs (Intel Xeon)."]}}